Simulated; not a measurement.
{"material": "I4₁/a AgTcO₄(001) on I-42m Cu₂ZnGeS₄(001)", "family": "junctions of semiconductors and insulators", "design": {"substrate": "Cu2ZnGeS4", "film": "AgTcO4", "fit": 1}, "method": "One abrupt interface between two stoichiometric slabs in vacuum, at 0 K, with the film strained to the substrate. Indices are on the axes of each space group's standard setting. Each crystal was relaxed beforehand in r²SCAN+rVV10 in VASP. The learned potential PET-MAD ranked its faces and endings, and with D3 chose the arrangement, and but for magnetic metals and some other magnets set the film's thinning and inner displacements and each slab's far face, which DFT holds as they are. r²SCAN+rVV10 in our DFT code (PAW, 480 eV, dipole correction) relaxed up to 6 Å on each side of the interface, and the same atoms of each slab alone, for up to three pairs of endings. The values are those of the pair with the highest work of separation less the cost of its two cuts, which is the potential's less what the bare slabs gain in DFT. Band edges are those of the unstrained bulk crystals in HSE06, plus any spin–orbit shift from r²SCAN in VASP, lined up by the atoms' potentials in each slab's middle, and followed to the interface along any field there.", "check_against_measurements": {"summary": "The valence offsets were compared with published measurements on 103 pairs, whatever face was measured, and the conduction offsets on 40, many of them derived from measured gaps. They were 0.91 and 0.93 eV off (root mean square). Half of the valence offsets were within 0.38 eV, but 19 missed by over 1 eV, and the worst by 3.9 eV. Sorted afterwards, those with a face that is said to be made neutral by a partly filled plane, or with a warning of a field, did no better than predicting no change, and those with a gap of over 6 eV were about 1.2 eV off. The work and the dipole are unchecked. About a fifth of the library was added after this comparison: most of its magnets, ordered alloys and semimetals, every crystal of over 24 atoms, and those with Pr, Nd or a noble gas.", "properties": {"valence offset": {"bar": "missed, with a mean error in a change of 0.92 eV, against a bar of 0.35 and 1.76 for predicting no change", "least_change_taken_as_resolved": "0.95 eV"}, "conduction offset": {"bar": "missed, with a mean error in a change of 0.70 eV, against a bar of 0.35 and 1.42 for predicting no change", "least_change_taken_as_resolved": "0.95 eV"}}}, "warnings": ["Nothing tests how far the two crystals would react in time, or whether this interface could be grown. Other faces, endings or oxygen contents can give very different values."], "caution": "Some of these results are doubtful; see the notes after them.", "substrate": {"formula": "Cu2ZnGeS4", "space_group": "I-42m", "lattice_lengths_A": [5.262, 5.262, 10.58], "face": "(001)", "cells_in_the_ending": 1, "outer_planes_before_relaxing": "Cu, S₂ at 1.3 Å, ZnGe at 2.6 Å (the cut goes through a plane of Cu₂, and leaves it partly filled, with Cu)", "on_the_relaxed_bare_face": "each element's outermost atom lies at a depth of 0.0 Å for Cu, 0.3 Å for S, 1.6 Å for Zn and 1.7 Å for Ge", "hse06_gap_eV": 1.66, "r2scan_rvv10_gap_without_spin_orbit_coupling_eV": 0.8, "spin_orbit_coupling_included": true, "bare_ionisation_energy_eV": 5.41, "bare_electron_affinity_eV": 3.75}, "film": {"formula": "AgTcO4", "space_group": "I4_1/a", "lattice_lengths_A": [5.227, 5.227, 11.446], "face": "(001)", "cells_in_the_ending": 1, "outer_planes_before_relaxing": "O₂, AgTc at 1.0 Å, O₂ at 1.9 Å, O₂ at 2.9 Å", "on_the_relaxed_bare_face": "each element's outermost atom lies at a depth of 0.0 Å for O, 1.0 Å for Tc and 1.1 Å for Ag", "note": "The lattice lengths are the unstrained crystal's, and the bare levels the strained film's.", "hse06_gap_eV": 2.52, "r2scan_rvv10_gap_without_spin_orbit_coupling_eV": 1.58, "spin_orbit_coupling_included": true, "bare_ionisation_energy_eV": 7.91, "bare_electron_affinity_eV": 5.39}, "fit": "1 cell of AgTcO₄(001) on 1 of Cu₂ZnGeS₄(001), with [100] along [100], in 27.7 Å² and 88 atoms; the film is strained by +0.7% and +0.7% in the plane and −0.6% along its normal", "values": {"valence_offset_eV": -1.65, "conduction_offset_eV": -0.79, "work_of_separation_J_per_m2": 0.71, "shortest_distance_across_A": 2.05, "interface_dipole_eV": 0.84, "alignment": "staggered (type II), with the lower conduction edge in AgTcO₄ and the higher valence edge in Cu₂ZnGeS₄"}, "standard_errors": {"valence_offset_eV": 0.2, "conduction_offset_eV": 0.2, "interface_dipole_eV": 0.2}, "definitions": {"valence_offset_eV": "The film's valence edge less the substrate's.", "conduction_offset_eV": "The film's conduction edge less the substrate's.", "work_of_separation_J_per_m2": "The energy to part the interface into two relaxed slabs, with the film still strained.", "shortest_distance_across_A": "The shortest distance between an atom of the substrate and one of the film.", "interface_dipole_eV": "How far joining raises the film's levels against the substrate's, from where a common vacuum level puts them.", "standard_errors": "Rough allowances for tied endings, a field in a slab, charge in r²SCAN's bands or a semimetal's gap on the k-mesh. They aren't statistical, and leave out the method's own error."}, "search": ["the learned potential PET-MAD, with D3's dispersion, relaxed 32 placings, and has a work of separation of 0.74 J/m² for this one", "Cu₂ZnGeS₄ ends, before relaxing and in one cell of its face, in Cu, S₂ at 1.3 Å, ZnGe at 2.6 Å (the cut goes through a plane of Cu₂, and leaves it partly filled, with Cu)", "AgTcO₄ ends, before relaxing and in one cell of its face, in O₂, AgTc at 1.0 Å, O₂ at 1.9 Å, O₂ at 2.9 Å"], "other_endings": [], "bonding": "shortest distance across 2.05 Å (O–Cu, the film's atom first); contacts within 1.17 times their covalent radii and 0.7 Å of both atoms' shortest: O–Cu 7.2 per nm² at 2.05–2.06 Å", "structure": {"cell_A": [[5.262, 0.0, 0.0], [0.0, 5.262, 0.0], [0.0, 0.0, 61.44]], "symbols": "Cu S S Zn Ge S S Cu Cu S S Zn Ge S S Cu Cu S S Zn Ge S S Cu Cu S S Zn Ge S S Cu Cu S S Zn Ge S S Cu O O Ag Tc O O O O Ag Tc O O O O Ag Tc O O O O Ag Tc O O O O Ag Tc O O O O Ag Tc O O O O Ag Tc O O O O Ag Tc O O", "substrate_atoms": 40, "positions_from_the_learned_potential_A": [[2.62, 0.0, 6.6], [1.22, 1.54, 6.86], [4.03, 3.74, 6.86], [5.26, 0.0, 8.19], [2.63, 2.63, 8.24], [1.36, 3.93, 9.59], [3.9, 1.35, 9.59], [0.0, 2.63, 10.87], [2.63, 0.0, 10.89], [3.99, 3.99, 12.19], [1.28, 1.28, 12.19], [2.63, 2.63, 13.53], [0.0, 0.0, 13.53], [3.99, 1.28, 14.88], [1.28, 3.99, 14.88], [2.63, 0.0, 16.18], [0.0, 2.63, 16.18], [1.36, 1.36, 17.48], [3.91, 3.91, 17.48], [0.0, 0.0, 18.82], [2.63, 2.63, 18.82], [1.36, 3.91, 20.17], [3.91, 1.36, 20.17], [0.0, 2.63, 21.47], [2.63, 0.0, 21.47], [3.99, 3.99, 22.77], [1.28, 1.28, 22.77], [2.63, 2.63, 24.11], [0.0, 0.0, 24.11], [3.99, 1.28, 25.46], [1.28, 3.99, 25.46], [2.64, 5.26, 26.75], [0.0, 2.63, 26.78], [1.35, 1.32, 28.06], [3.91, 3.93, 28.06], [0.0, 5.26, 29.49], [2.63, 2.62, 29.38], [1.27, 3.73, 30.75], [3.99, 1.53, 30.74], [2.63, 5.26, 31.5], [1.14, 3.48, 54.84], [4.11, 1.81, 54.84], [2.63, 0.02, 53.76], [5.26, 2.65, 53.89], [4.43, 3.85, 52.94], [0.82, 1.44, 52.94], [3.4, 1.42, 51.89], [1.85, 3.88, 51.89], [5.26, 0.02, 51.0], [2.63, 2.65, 50.95], [1.41, 1.91, 49.98], [3.84, 3.4, 49.98], [3.87, 0.73, 49.01], [1.37, 4.58, 49.01], [5.25, 2.65, 48.06], [2.62, 0.02, 48.05], [1.92, 1.27, 47.09], [3.33, 4.03, 47.09], [0.7, 4.03, 46.17], [4.55, 1.27, 46.17], [2.62, 2.65, 45.21], [5.26, 0.02, 45.21], [4.0, 4.58, 44.26], [1.24, 0.72, 44.25], [1.24, 3.36, 43.33], [4.01, 1.95, 43.33], [2.62, 0.02, 42.37], [5.25, 2.65, 42.36], [4.55, 3.9, 41.4], [0.69, 1.4, 41.41], [3.33, 1.4, 40.49], [1.92, 3.9, 40.49], [5.26, 0.02, 39.52], [2.62, 2.65, 39.53], [1.37, 1.95, 38.57], [3.87, 3.36, 38.56], [3.84, 0.77, 37.57], [1.41, 4.54, 37.58], [5.25, 2.65, 36.63], [2.62, 0.02, 36.6], [1.85, 1.23, 35.64], [3.4, 4.07, 35.64], [0.78, 4.02, 34.68], [4.46, 1.26, 34.66], [2.62, 2.64, 33.68], [5.26, 0.01, 33.78], [4.06, 4.48, 32.79], [1.21, 0.79, 32.79]], "relaxed_positions_A": [[2.62, 0.0, 6.6], [1.22, 1.54, 6.86], [4.03, 3.74, 6.86], [5.26, 0.0, 8.19], [2.63, 2.63, 8.24], [1.36, 3.93, 9.59], [3.9, 1.35, 9.59], [0.0, 2.63, 10.87], [2.63, 0.0, 10.89], [3.99, 3.99, 12.19], [1.28, 1.28, 12.19], [2.63, 2.63, 13.53], [0.0, 0.0, 13.53], [3.99, 1.28, 14.88], [1.28, 3.99, 14.88], [2.63, 0.0, 16.18], [0.0, 2.63, 16.18], [1.36, 1.36, 17.48], [3.91, 3.91, 17.48], [0.0, 0.0, 18.82], [2.63, 2.63, 18.82], [1.36, 3.91, 20.17], [3.91, 1.36, 20.17], [0.0, 2.63, 21.47], [2.63, 0.0, 21.47], [3.99, 3.99, 22.77], [1.28, 1.28, 22.77], [2.63, 2.63, 24.11], [0.0, 0.0, 24.11], [3.99, 1.28, 25.46], [1.28, 3.99, 25.46], [2.63, 5.26, 26.75], [0.0, 2.63, 26.78], [1.35, 1.33, 28.05], [3.91, 3.93, 28.05], [-0.0, 5.26, 29.48], [2.63, 2.63, 29.37], [1.27, 3.73, 30.75], [3.98, 1.53, 30.75], [2.63, 5.26, 31.57], [1.15, 3.48, 54.77], [4.11, 1.81, 54.77], [2.63, 0.02, 53.69], [5.26, 2.65, 53.82], [4.43, 3.85, 52.88], [0.82, 1.44, 52.88], [3.4, 1.42, 51.82], [1.85, 3.87, 51.82], [5.26, 0.01, 50.93], [2.63, 2.65, 50.88], [1.41, 1.9, 49.92], [3.85, 3.4, 49.91], [3.87, 0.72, 48.95], [1.38, 4.58, 48.95], [5.26, 2.65, 47.99], [2.63, 0.02, 47.98], [1.92, 1.27, 47.02], [3.33, 4.03, 47.03], [0.7, 4.03, 46.11], [4.56, 1.27, 46.11], [2.63, 2.65, 45.14], [5.26, 0.02, 45.15], [4.01, 4.58, 44.19], [1.24, 0.72, 44.18], [1.24, 3.35, 43.26], [4.01, 1.95, 43.26], [2.63, 0.02, 42.31], [5.26, 2.65, 42.3], [4.56, 3.9, 41.34], [0.7, 1.4, 41.34], [3.33, 1.4, 40.42], [1.93, 3.9, 40.42], [5.26, 0.02, 39.45], [2.63, 2.65, 39.46], [1.38, 1.95, 38.5], [3.88, 3.35, 38.5], [3.84, 0.75, 37.56], [1.41, 4.54, 37.57], [5.26, 2.64, 36.61], [2.63, 0.02, 36.59], [1.86, 1.23, 35.62], [3.39, 4.06, 35.62], [0.79, 4.03, 34.74], [4.46, 1.27, 34.72], [2.62, 2.65, 33.7], [5.26, 0.01, 33.83], [4.05, 4.5, 32.84], [1.21, 0.78, 32.84]], "largest_force_eV_per_A": 0.026}, "notes_on_the_results": {"known_limit": "Our DFT code often warns that a k-mesh, which is shifted off Γ, lacks the crystal's symmetry. For 107 bulk crystals with that warning, the HSE06 gaps were within 0.1 eV of VASP's. Its effect on the slabs is untested. ", "warnings": ["Cu₂ZnGeS₄'s bare levels, and so the dipole, are those of its partly filled plane, and may be far from a real surface's. So may the line-up, where the crystals hardly bond.", "In r²SCAN's narrower gaps the two crystals' bands overlap, so charge that passes between them may make the offsets too small."]}, "run_times": ["structure search with the learned potential PET-MAD and D3 (88 atoms): 177 s on 16 vCPUs (Intel Xeon).", "r²SCAN+rVV10 potentials and edges of a bulk crystal in our DFT code, 2 runs (8 to 12 atoms): 7 s each on 16 vCPUs (AMD EPYC).", "HSE06 band edges of a bulk crystal in our DFT code, 2 runs (8 to 12 atoms): 18 to 22 s each on 16 vCPUs (AMD EPYC, Intel Xeon).", "r²SCAN+rVV10 relaxation of a slab in our DFT code, 3 runs (40 to 88 atoms): 45 to 376 s each on 16 vCPUs (AMD EPYC, Intel Xeon).", "r²SCAN+rVV10 single point of a slab in our DFT code, 3 runs (40 to 88 atoms): 20 to 105 s each on 16 vCPUs (AMD EPYC, Intel Xeon)."]}